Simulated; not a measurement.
{"series": "Interstitial O at the 1/2⟨111⟩ edge dislocation in bcc elements", "what_changes": "the host", "about": "These values are gathered from the members' own records, and the series may have further members that aren't given here. A pair of members is compared in the methods that have both. The methods disagree on it if two put it in opposite orders, each by more than any stated margin, and it's otherwise too close to tell if one is within that margin. Signs are counted likewise. A percentage is null where the mean size is within the margin. Agreement between methods doesn't show that they're right.", "quantities": [{"quantity": "the binding energy at the best place found, in eV (positive for attraction)", "methods_and_checks": ["Plane-wave PAW DFT, on periodic arrays of dislocations 1 to 4 nm apart. PBEsol relaxed the structures, or RPBE those of Fe, Co and Ni, and the other methods are single points. This kind of calculation narrowly missed its check against measurements. r²SCAN gave 9 of 13 bindings within a factor of 1.5 (median error 18%), while H in Al, N in Fe, O in Ta and Ag in Al were 36 to 70% too weak. Differences between like cases had 13 of 16 signs right, but a median error of 53%, where 50% was allowed. That covers only the hosts Al, Fe, Ni, Cu, Ag, Ta and W."], "members": [{"member": "Fe", "note": "Its record lists doubts.", "RPBE": 1.07, "r²SCAN": 0.75}, {"member": "Nb", "PBEsol": 0.25, "r²SCAN": 0.16, "RPBE": 0.22}, {"member": "Mo", "PBEsol": 2.2, "r²SCAN": 2.23, "RPBE": 2.11}, {"member": "Ta", "note": "Its record lists doubts.", "PBEsol": 0.3, "r²SCAN": 0.21, "RPBE": 0.24}, {"member": "W", "PBEsol": 2.8, "r²SCAN": 2.96, "RPBE": 2.74}], "agreement": {"margin": 0.03, "r²SCAN against RPBE": {"on_each_member's_sign": {"agree": 5, "disagree": 0}, "on_each_pair's_order": {"agree": 9, "disagree": 0, "too_close_to_tell": 1}, "mean_difference": -0.014, "mean_absolute_difference_as_percent_of_the_mean_size": 11.8, "mean_absolute_difference_in_changes_between_members_as_percent_of_their_mean_size": 18.2}, "PBEsol against RPBE": {"on_each_member's_sign": {"agree": 4, "disagree": 0}, "on_each_pair's_order": {"agree": 5, "disagree": 0, "too_close_to_tell": 1}, "mean_difference": 0.06, "mean_absolute_difference_as_percent_of_the_mean_size": 4.5, "mean_absolute_difference_in_changes_between_members_as_percent_of_their_mean_size": 1.9}}}]}